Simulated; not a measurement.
{"formula": "FrAg2Br3", "space_group": "Cmcm", "property": "effective masses", "method": {"name": "r²SCAN+rVV10 without spin–orbit coupling or phonons, as the bare bands' conductivity masses, averaged over each edge's carriers at 300 K", "program": "The DFT code and BoltzTraP2 26.3.1", "known_error": "In our tests against HSE06 with spin–orbit coupling, r²SCAN's mean masses were 8% off for the electrons of 12 semiconductors and 13% off for the holes of nine, which were mostly too light."}, "notes": ["A carrier's mass is the harmonic mean over directions.", "The distance to the next band is the least at one k-point, among the states within 0.1 eV of the edge.", "Spin–orbit coupling on its heavy atoms can change the masses markedly.", "The remaining notes are on the crystal's structure and ground state.", "Nearly all the compounds of Fr from which the hull is built are copies of like elements' compounds, so a missing competing phase is likelier than usual.", "r²SCAN+rVV10 puts Cu's and Ag's filled d levels too high, so such a compound's gap is typically 1 to 2 eV too narrow, and can close."], "structure": {"cell": {"a": 10.528, "b": 12.757, "c": 5.921}, "sites": [["Fr", "4c", 0, 0.1866, 0.25], ["Ag", "8e", 0.3305, 0, 0], ["Br", "4c", 0, 0.6223, 0.25], ["Br", "8g", 0.2046, 0.8626, 0.25]], "relaxed_in": "r²SCAN+rVV10", "starting_structure": "a guess, made by putting other elements into another crystal's structure, with its cell estimated from like compounds, by learned potentials and a fit to DFT's volumes"}, "values": {"electron_mass_mₑ": 0.32, "electron_masses_by_direction_mₑ": {"along b": 0.31, "along a": 0.32, "along c": 0.34}, "electron_density_of_states_mass_mₑ": 0.32, "effective_density_of_conduction_states_at_300_K_per_cm3": 4.5e+18, "conduction_bottom_at": "Γ", "distance_to_the_next_conduction_band_eV": 1.86, "hole_mass_mₑ": 2.5, "hole_masses_by_direction_mₑ": {"along a": 1.9, "along b": 2.2, "along c": 4.7}, "hole_density_of_states_mass_mₑ": 2.7, "effective_density_of_valence_states_at_300_K_per_cm3": 1.1e+20, "valence_top_at": "Γ", "distance_to_the_next_valence_band_eV": 0.0}, "ground_state": {"method": "r²SCAN+rVV10", "program": "dft", "energy_above_hull_meV_per_atom": 19, "magnetic_order": "none"}, "run_times": {"this_property": ["r²SCAN+rVV10 single point with band energies, 6 runs (12 atoms, 32 k-points): from 9 s (bands at 68 k-points) to 70 s (bands at 320 k-points) on 16 vCPUs, summing to 3.5 min.", "BoltzTraP2, band interpolation and Boltzmann transport (12 atoms, 7 bands, 500 irreducible k-points): 18 s on 4 vCPUs (AMD EPYC).", "Together these used 57 vCPU-minutes."]}}